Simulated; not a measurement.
{"series": "Interstitials at the I2 stacking fault on (0 0 0 1) in hcp Zr", "what_changes": "the guest", "about": "These values are gathered from the members' own records, and the series may have further members that aren't given here. A pair of members is compared in the methods that have both. The methods disagree on it if two put it in opposite orders, each by more than any stated margin, and it's otherwise too close to tell if one is within that margin. Signs are counted likewise. A percentage is null where the mean size is within the margin. Agreement between methods doesn't show that they're right.", "quantities": [{"quantity": "the segregation energy on the lowest site found in the fault's own layers, in eV", "methods_and_checks": ["Each energy is against a site far from the fault, and is negative where the fault binds the guest. r²SCAN relaxed a member in the DFT code, with plane waves and PAW, and any other functional is a single point on that structure, scaled to its own volume but for HSE06 and TASK. These segregation energies haven't been checked against measurements."], "members": [{"member": "interstitial H", "r2SCAN": -0.211, "PBEsol": -0.141, "RPBE": -0.173}, {"member": "interstitial He", "r2SCAN": -0.335, "PBEsol": -0.2, "RPBE": -0.258}, {"member": "interstitial B", "r2SCAN": -0.282, "PBEsol": -0.122, "RPBE": -0.2}, {"member": "interstitial C", "r2SCAN": -0.068, "PBEsol": -0.004, "RPBE": -0.033}, {"member": "interstitial N", "r2SCAN": -0.014, "PBEsol": 0.016, "RPBE": 0.0}, {"member": "interstitial O", "r2SCAN": -0.042, "PBEsol": -0.02, "RPBE": -0.034}, {"member": "interstitial F", "r2SCAN": -0.138, "PBEsol": -0.114, "RPBE": -0.137}], "agreement": {"margin": 0.01, "all methods": {"on_each_member's_sign": {"agree": 5, "disagree": 1, "too_close_to_tell": 1}, "on_each_pair's_order": {"agree": 18, "disagree": 2, "too_close_to_tell": 1}}, "PBEsol against r2SCAN": {"on_each_member's_sign": {"agree": 5, "disagree": 1, "too_close_to_tell": 1}, "on_each_pair's_order": {"agree": 18, "disagree": 2, "too_close_to_tell": 1}, "mean_difference": 0.0721, "mean_absolute_difference_as_percent_of_the_mean_size": 46.3, "mean_absolute_difference_in_changes_between_members_as_percent_of_their_mean_size": 42.6}, "RPBE against r2SCAN": {"on_each_member's_sign": {"agree": 6, "disagree": 0, "too_close_to_tell": 1}, "on_each_pair's_order": {"agree": 20, "disagree": 0, "too_close_to_tell": 1}, "mean_difference": 0.0364, "mean_absolute_difference_as_percent_of_the_mean_size": 23.4, "mean_absolute_difference_in_changes_between_members_as_percent_of_their_mean_size": 25.5}}}]}